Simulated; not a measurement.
{"property": "nucleation of a metal on a surface: a small cluster, flat against heaped", "metal": "Ru", "atoms": 4, "substrate": "Ru(0001)", "series": ["Ru clusters on Ru(0001), by the number of atoms", "Clusters of 4 atoms on Ru(0001), by the metal", "Clusters of 4 Ru atoms, by the substrate"], "slab": "The slab was cut from the bulk crystal, and its lowest 32 atoms are held. Its cell has 64 atoms.", "method": "Plane-wave PAW DFT, with a dipole correction, a 3×3 k-mesh and 0.15 eV of Gaussian smearing, from which the energies are extrapolated to none. r²SCAN+rVV10 (cutoff 450 eV) chose the structures. RPBE (420 eV) and PBEsol (420 eV) relaxed those again wherever they give a value, with no wider search. Each of these has its own lattice constant, with r²SCAN+rVV10's c/a. In the DFT code each final energy had a search for lower electronic states with collinear spins, which doesn't try every magnetic order. There is no spin–orbit, zero-point or thermal term, and no vibrations were calculated. The free atom is in each method's lowest state, which needn't be the real atom's.", "search": "The learned potentials PET-MAD-S v1.6.0 and PET-OMat-S v1.0.0 (with D3) relaxed 200 random, grown and altered starts, and any that split or came within 4.3 Å of its periodic image was dropped. r²SCAN+rVV10 at 450 eV on a 2×2 k-mesh shifted off Γ began to relax 16 of their low structures, and went on with 7, of which 3 had the full settings. A potential also chose some of the relaxations' steps, but every structure here ends on DFT's own forces (at most 0.06 eV/Å, or 0.08 in the other relaxed methods).", "definitions": "A cluster is heaped if an atom sits on top of others, or stands over 1.2 Å above one and clearly further from the slab, so an upright one counts. Any other is called flat, and can be tilted, puckered or even three-dimensional. Either may be a saddle. One under which a bond of the slab has parted counts apart, as reacted. Reactions, alloying and defects weren't searched for. But for their difference, the energies are of the lower of flat and heaped, and a positive binding is a gain.", "known_errors": "This method missed our own marks against measurements. In r²SCAN+rVV10, dimers' binding on metals had a median error of 47% (0.09 eV; always guessing the measured median gives 34%), too strong in 6 of 14, with the right sign in 10 of 11 changes over 0.1 eV. Lone atoms' binding, nearly all on metals, had a median error of 26% (0.53 eV; always guessing the measured median gives 15%), too strong in 21 of 26, with the right sign in 48 of 62 changes over 0.1 eV. Whether the flat cluster of six is the lower gave the observed wetting in 50 of 59 pairs, and wrongly said 'wets' in 9 and 'does not wet' in 0, while guessing that metals alone are wetted gets 50. No nitride, silica or passivated face was among these. A search of twice the effort from another seed, on 25 random pairs of this sort, ended over 0.1 eV lower for 8 of 129 structures and as much higher for 1 (by at most 1.2 eV, or 11% of that one's binding against free atoms). It found 6 forms that the first hadn't, and missed 3. With a denser mesh (and a metal one layer thicker) or a wider sheet, the binding per atom of 12 clusters of four against free atoms moved by at most 0.09 eV (2%). Heaped less flat moved by at most 0.11 eV (10% of its mean size), but for one case whose new search missed the lowest heap, by 2.0 eV.", "doubts": ["Some of these results are doubtful; see the notes after them."], "energies_eV": {"heaped less flat, for the whole cluster (positive if flat is lower)": {"r²SCAN+rVV10": 1.67, "RPBE": 1.29, "PBEsol": 1.63}, "binding per atom, against lone adatoms": {"r²SCAN+rVV10": 0.37, "RPBE": 0.32, "PBEsol": 0.46}, "binding of the last atom, against a lone adatom": {"r²SCAN+rVV10": 0.5, "RPBE": 0.38, "PBEsol": 0.62}, "energy per atom over the bulk metal": {"r²SCAN+rVV10": 1.03, "RPBE": 0.87, "PBEsol": 1.06}, "binding per atom, against free atoms": {"r²SCAN+rVV10": 5.64, "RPBE": 5.1, "PBEsol": 6.71}, "binding against two clusters, of 2 and 2 atoms": {"r²SCAN+rVV10": 1.03, "RPBE": 0.86, "PBEsol": 1.18}}, "agreement_on_the_sign": {"heaped less flat, for the whole cluster (positive if flat is lower)": "all 3 methods agree", "binding per atom, against lone adatoms": "all 3 methods agree"}, "structures_in_r²SCAN+rVV10": {"surface_cell_ang": [[10.79, 0.0], [5.39, 9.34]], "flat": {"shape": "planar", "raised_atoms": 0, "distances_between_neighbours_ang": [2.51, 2.52, 2.56, 2.61, 2.61], "each_atom's_nearest_in_the_slab_ang": ["Ru 2.47, Ru 2.47, Ru 2.66", "Ru 2.49, Ru 2.51, Ru 2.53", "Ru 2.49, Ru 2.51, Ru 2.53", "Ru 2.48, Ru 2.48, Ru 2.50"], "heights_over_the_clean_slab's_highest_atom_but_H_ang": [2.02, 1.98, 1.98, 1.94], "largest_move_of_a_slab_atom_but_H_ang": 0.1, "bader_charge_e": -0.09, "atoms'_Hirshfeld_moments_muB": [1.0, 0.5, 0.5, -1.0], "moment_of_the_cell_muB": 0.4, "work_function_eV": 4.42, "binding_within_the_cluster_lifted_off_and_frozen_eV": 9.21, "binding_of_that_frozen_cluster_to_the_slab_eV": 13.33, "distance_to_its_periodic_image_ang": 7.3, "atoms_from_its_middle_ang": ["Ru 0.00 2.19 0.04", "Ru -1.28 0.03 0.00", "Ru 1.28 0.03 0.00", "Ru 0.00 -2.25 -0.04"], "nearest_slab_atoms_ang": ["Ru 1.42 1.65 -1.91", "Ru -1.42 1.65 -1.91", "Ru 1.41 -3.06 -1.91", "Ru -1.41 -3.06 -1.91", "Ru 0.00 -0.70 -2.01", "Ru 2.73 -0.72 -1.93", "Ru -2.74 -0.72 -1.93", "Ru 0.00 3.96 -1.94"]}, "heaped": {"shape": "three-dimensional", "raised_atoms": 1, "distances_between_neighbours_ang": [2.36, 2.36, 2.36, 3.29, 3.29, 3.29], "each_atom's_nearest_in_the_slab_ang": ["Ru 2.39, Ru 2.39, Ru 2.59", "Ru 3.16", "Ru 2.39, Ru 2.39, Ru 2.59", "Ru 2.39, Ru 2.39, Ru 2.59"], "heights_over_the_clean_slab's_highest_atom_but_H_ang": [1.88, 3.28, 1.88, 1.88], "largest_move_of_a_slab_atom_but_H_ang": 0.13, "bader_charge_e": -0.01, "atoms'_Hirshfeld_moments_muB": [0.9, 1.0, 0.9, 0.9], "moment_of_the_cell_muB": 5.1, "work_function_eV": 4.36, "binding_within_the_cluster_lifted_off_and_frozen_eV": 8.17, "binding_of_that_frozen_cluster_to_the_slab_eV": 12.7, "distance_to_its_periodic_image_ang": 7.5, "atoms_from_its_middle_ang": ["Ru -1.64 0.95 -0.35", "Ru 0.00 0.00 1.05", "Ru 1.64 0.95 -0.35", "Ru 0.00 -1.90 -0.35"], "nearest_slab_atoms_ang": ["Ru -2.79 -0.06 -2.19", "Ru -1.45 -2.39 -2.19", "Ru 1.45 -2.39 -2.19", "Ru -1.34 2.45 -2.19", "Ru 1.34 2.45 -2.19", "Ru 2.79 -0.06 -2.19", "Ru 0.00 0.00 -2.11", "Ru -4.04 2.34 -2.21", "Ru 0.00 -4.67 -2.21", "Ru 4.05 2.34 -2.21"]}}, "lone_adatom": {"binding_against_the_free_atom_eV": {"r²SCAN+rVV10": 5.26, "RPBE": 4.78, "PBEsol": 6.24}, "in_r²SCAN+rVV10": {"each_atom's_nearest_in_the_slab_ang": ["Ru 2.38, Ru 2.38, Ru 2.38"], "heights_over_the_clean_slab's_highest_atom_but_H_ang": [1.73], "largest_move_of_a_slab_atom_but_H_ang": 0.15, "bader_charge_e": -0.03, "atoms'_Hirshfeld_moments_muB": [1.1], "moment_of_the_cell_muB": 2.0, "work_function_eV": 4.71}}, "free_atom's_unpaired_electrons": {"r²SCAN+rVV10": 4.0, "RPBE": 4.0, "PBEsol": 4.0}, "bulk_metal_cohesive_energy_eV": {"r²SCAN+rVV10": 6.67, "RPBE": 5.98, "PBEsol": 7.77}, "clean_slab_in_r²SCAN+rVV10": {"work_function_eV": 5.15}, "other_runs": "Those of the lone adatom, the clean slab and the other references are in this pair's record of two atoms, and each smaller cluster's in its own.", "notes_on_the_results": {"doubts": ["With 4 Ru a learned potential gave a lower structure that came too near its periodic image, such as an endless chain, so a larger cell may hold a lower and longer shape."]}, "run_times": ["search for a cluster's structures on the learned potential PET-MAD-S v1.6.0 (68 atoms): 353 s on 8 vCPUs (AMD EPYC).", "search for a cluster's structures on the learned potential PET-OMat-S v1.0.0 (68 atoms): 243 s on 8 vCPUs (AMD EPYC).", "r²SCAN+rVV10 points of a first look at a cluster (first steps chosen on PET-MAD-S v1.6.0, corrected to them), in the DFT code, 10 runs (68 atoms): 246 to 1,045 s each on 8 vCPUs (AMD EPYC, Intel Xeon).", "r²SCAN+rVV10 points of a first look at a cluster (first steps chosen on PET-OMat-S v1.0.0, corrected to them), in the DFT code, 6 runs (68 atoms): 168 to 391 s each on 8 vCPUs (AMD EPYC).", "r²SCAN+rVV10 points that relax a cluster (first steps chosen on PET-MAD-S v1.6.0, corrected to them), in the DFT code, 2 runs (68 atoms): 426 to 498 s each on 8 vCPUs (AMD EPYC).", "r²SCAN+rVV10 points that relax a cluster (first steps chosen on PET-OMat-S v1.0.0, corrected to them), in the DFT code (68 atoms): 376 s on 8 vCPUs (AMD EPYC).", "r²SCAN+rVV10 points that relax a cluster, with the search for lower states (first steps chosen on PET-MAD-S v1.6.0, corrected to them), in the DFT code, 2 runs (68 atoms): 1,047 to 1,440 s each on 16 vCPUs (AMD EPYC).", "r²SCAN+rVV10 points that relax a cluster, with the search for lower states (first steps chosen on PET-OMat-S v1.0.0, corrected to them), in the DFT code (68 atoms): 718 s on 16 vCPUs (AMD EPYC).", "RPBE points that relax a cluster, with the search for lower states (first steps chosen on PET-MAD-S v1.6.0, corrected to them), in the DFT code, 2 runs (68 atoms): 396 to 714 s each on 16 vCPUs (AMD EPYC).", "PBEsol points that relax a cluster, with the search for lower states (first steps chosen on PET-MAD-S v1.6.0, corrected to them), in the DFT code, 2 runs (68 atoms): 292 to 902 s each on 16 vCPUs (AMD EPYC).", "r²SCAN+rVV10 single points of a cluster lifted off its slab, with the search for lower states, in the DFT code, 2 runs (4 atoms): 208 to 503 s each on 8 vCPUs (AMD EPYC)."]}